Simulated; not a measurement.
{"property": "local vibrational modes of a defect", "host": "wurtzite AlN", "formula": "AlN", "defect": "Y on a site of Al paired with an interstitial N", "symbol": "Y_Al–N_i", "charge": "+2", "space_group_of_the_host": "P6_3mc", "series": ["Local modes of an interstitial N paired with another defect, in wurtzite AlN", "Local modes of Y_Al–N_i in wurtzite AlN, by charge", "Local modes of Y_Al–N_i(+2) across hosts"], "method": "Every value is calculated by DFT, and not measured, in the plane-wave PAW program VASP 6.6.1, and is in the meta-GGA r²SCAN unless it's under another method's name. The cell has 72 sites, on the lattice of r²SCAN in our DFT code, with one mean-value k-point, a cutoff of 500 eV and the PAW files Al, N_GW_new and Y_sv. Its charge has a uniform background, and its forces no correction for that. Each run began with a rough one in PBEsol, from neutral atoms, whose mismatch in charge can set off a BRMIX warning there. The form and spin that it starts from were the lowest at this charge in HSE06, in a search of many sites, shapes and spins in our DFT code, on an earlier build, in which this charge is stable for some Fermi levels. That leaves out states whose carrier spreads into the host's bands. Such a search misses a lower form in about 4% of cases. r²SCAN relaxed that start, and moved the light atom (N#1) by ±0.02 Å along three axes. The other force constants began as the perfect supercell's in r²SCAN, with guessed springs for new bonds. Those that a local mode needs were then calculated, by further moves along it, until at least 95% of it lay along calculated moves. That analysis is by our own code. To compare methods, the screened hybrid HSE06 and the GGAs PBEsol and RPBE were each set to relax the defect in that cell, and to move it there along the highest of those modes, up to three (only the highest of a degenerate set), allowing for a small change in their shape. All keep that one lattice. Each method's own would change its values. There is no dispersion term, spin–orbit coupling, temperature or zero-point expansion of the lattice.", "lab_check": "For modes of heavier atoms, r²SCAN passed a check against 45 measured lines in semiconductors, with none in an oxide. It found no mode for one. Its harmonic values of the rest were 2.0% off on average and 9% at worst, and its changes between defects in one host were 8% off, with the right sign in 269 of the 270 that were over 3%. HSE06 was about 2% off, and PBEsol and RPBE 3 to 4% too low. Over both H and heavier atoms, 45 isotope shifts were 4.6% off. Most of the measured lines were read in abstracts, reviews and tables, and no mode in a gap of the host's bands was among them.", "known_error": "In 95 defects in oxides, nitrides and other crystals with wide gaps, a cell of about twice this size changed local modes by 0.5% on average and 2.6% at most, but for one that relaxed otherwise. A 2×2×2 k-mesh changed those of about 120 defects by 0.2% on average and 3% at most. Harder PAW files at 950 eV changed 115 defects' modes by 0.5% on average and 7% at most. Moving every atom changed three defects' by at most 0.2%. A mode near a band's edge can count as local in one cell and not in another, and one can be missed if it's weakly localised, above all in a gap, or if it lies mostly on a displaced neighbour. Under 1,000 cm⁻¹ HSE06's values, which come from its forces, are now and then rough. ", "definitions": "A local mode here lies outside the perfect crystal's phonon bands (over 1% above their top, or in a gap and 2.5% clear of them), and has at least 30% of its kinetic energy on the light atoms and their neighbours. The defect's other atoms may have modes of their own, which are given apart, and only where they were calculated and lie over 2% above the bands. The point group is that of the atoms within about 3 Å of the defect, to 0.05 Å. Modes that it makes degenerate are given as one, at their mean, since the cell's shape and its k-points can split them, and can lower the point group too. Wavenumbers are harmonic unless they're called anharmonic, and are for each element's commonest isotope. Whether a mode shows in infrared absorption or Raman scattering isn't calculated. A light atom's force constants and own wavenumbers are with every other atom held, along its three principal axes, and aren't lines of a spectrum. Its quartiles are those of the wavenumbers among which its kinetic energy along that axis is shared once all atoms move. Inside the host's bands these are rough, since they rest mostly on the perfect crystal's force constants, and are no sharp lines. A small v is a vacancy.", "structure_in_r²SCAN": {"shape": "One Y lies on a 4-fold site of Al, with 5 N at 2.12 to 2.39 Å. One N lies 0.88 Å from a 4-fold site of N, with 1 N at 1.20 Å, 1 Al at 1.86 Å and 1 Y at 2.35 Å. Those two atoms are 2.35 Å apart. Of the host's other atoms, these have drawn together: N–Al from 3.08 to 2.11 Å. Of the host's other atoms, these have drawn apart: Al–N from 1.90 to 2.96 Å.", "point_group": "C1", "atoms_Å": {"N#1": "0.000 0.000 0.000", "N#2": "-0.333 0.459 1.060", "Al#3": "0.242 0.175 -1.831", "Y#4": "1.727 -0.705 1.423"}, "largest_force_left_eV/Å": 0.008}, "electrons_in_r²SCAN": {"net_spin_μB": 1, "moments_in_the_atoms'_spheres_μB": {"N#1": 0.41, "N#2": 0.2}, "least_gap_within_one_spin_at_the_k_point_eV": 1.02, "energies_of_other_net_spins_above_it_unrelaxed_eV": {"3 μB": 1.82}}, "top_of_the_host's_phonon_bands_in_r²SCAN": "898 cm⁻¹, from the force constants of a perfect cell of 160 sites. Those lack the long-range field of the longest longitudinal optical waves, which may lie higher, or in a gap. Without that field a gap among the optical bands can also close, and a mode in it then isn't listed.", "local_modes": [{"r²SCAN_wavenumber_cm⁻¹": 1760, "degeneracy": 1, "lies": "96% above the host's phonon bands", "motion": "It mainly stretches N#2–N#1.", "shares_of_its_kinetic_energy": {"N#1": 0.53, "N#2": 0.47}, "moves_for_a_longest_of_1": {"N#1": "0.28 -0.34 -0.90", "N#2": "-0.26 0.39 0.82"}, "changes_of_bonds_with_those_moves": {"N#1–N#2": 1.94, "N#1–Al#3": -0.92, "N#1–Y#4": 0.24}, "direction_of_N#1's_move": "26° from the c axis", "isotopes_in_r²SCAN": [{"change": "¹⁵N in place of ¹⁴N at N#1", "wavenumber_cm⁻¹": 1729, "shift_cm⁻¹": -31.0}, {"change": "¹⁵N in place of ¹⁴N at N#2", "wavenumber_cm⁻¹": 1733, "shift_cm⁻¹": -27.6}], "by_method_cm⁻¹": {"r²SCAN": 1760, "HSE06": 1893, "PBEsol": 1710, "RPBE": 1695}, "methods'_range_as_%_of_their_mean": 11.2}], "light_atoms_in_r²SCAN": [{"atom": "N#1", "neighbours_Å": {"N#2": 1.202, "Al#3": 1.855, "Y#4": 2.346}, "principal_axes": [{"axis": "-0.27 0.32 0.91", "force_constant_eV/Å²": 88.0, "own_wavenumber_cm⁻¹": 1308, "quartiles_cm⁻¹": [390, 1760, 1760]}, {"axis": "0.89 -0.27 0.37", "force_constant_eV/Å²": 11.4, "own_wavenumber_cm⁻¹": 471, "quartiles_cm⁻¹": [450, 470, 490]}, {"axis": "-0.37 -0.91 0.21", "force_constant_eV/Å²": 4.93, "own_wavenumber_cm⁻¹": 310, "quartiles_cm⁻¹": [220, 260, 310]}]}], "bonds_by_method_Å": {"N#1–N#2": {"r²SCAN": 1.202, "HSE06": 1.184, "PBEsol": 1.213, "RPBE": 1.216}}, "host_crystal": {"primitive_cell_Å": ["3.1071 0.0000 0.0000", "-1.5536 2.6908 0.0000", "0.0000 0.0000 4.9789"], "supercell_matrices": {"72 sites": [[-3, -1, -1], [3, 1, -1], [0, -3, 1]]}}, "run_times": ["r²SCAN relaxation, force constants and local modes, in VASP, in the small cell (73 atoms): 3,350 s on 16 vCPUs (AMD EPYC).", "HSE06 relaxation and displacements, in VASP, in the small cell (73 atoms): 1,132 s on 32 vCPUs (AMD EPYC).", "PBEsol relaxation and displacements, in VASP, in the small cell (73 atoms): 339 s on 16 vCPUs (AMD EPYC).", "RPBE relaxation and displacements, in VASP, in the small cell (73 atoms): 298 s on 16 vCPUs (Intel Xeon).", "r²SCAN single point at another spin, in VASP, in the small cell (73 atoms): 165 s on 16 vCPUs (AMD EPYC)."]}